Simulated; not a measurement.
{"formula": "RaH2Br4", "space_group": "Fdd2", "property": "Bader charges", "method": {"name": "r²SCAN+rVV10, with Bader's analysis of the density", "program": "our DFT code", "known_error": "In our tests on over 100 crystals, our DFT code's and VASP's mean charges of an element differed by 0.01 e in the median, and by about 0.3 e at most, in perchlorates, where our DFT code's match a calculation with all the electrons."}, "notes": ["Sites are numbered by element in the order of the structure's list, and are given only where an element's atoms differ by 0.05 e or more.", "A Bader charge is not an oxidation state: in a salt it's usually smaller, and in an alloy it also counts how the atoms share the space.", "Our own script averages the atoms' charges, and gives any maximum of the density on a bond between two like atoms of a non-metal or metalloid to those atoms.", "The values leave out spin–orbit coupling.", "The remaining notes are on the crystal's structure and ground state.", "Nearly all the compounds of Ra from which the hull is built are copies of like elements' compounds, so a missing competing phase is likelier than usual.", "The gap of a halide in r²SCAN+rVV10 is typically 25 to 35% too narrow, by our tests."], "caution": "The crystal's structure or ground state is in some doubt; see the notes after the results.", "values": {"mean_charges_e": {"Ra": 1.63, "H": 0.26, "Br": -0.54}, "charges_of_unlike_sites_e": {"Br1": -0.67, "Br2": -0.4}, "mean_basin_volumes_Å3": {"Ra": 32.7, "H": 4.0, "Br": 37.8}}, "structure": {"cell": {"a": 13.524, "b": 15.576, "c": 7.285}, "sites": [["Ra", "8a", 0, 0, 0], ["H", "16b", -0.0001, 0.1946, 0.4142], ["Br", "16b", 0.0762, 0.1996, -0.0702], ["Br", "16b", 0.0656, 0.114, 0.4158]], "relaxed_in": "r²SCAN+rVV10", "starting_structure": "a guess, made by putting other elements into another crystal's structure, with its cell estimated from like compounds, by learned potentials and a fit to DFT's volumes"}, "ground_state": {"method": "r²SCAN+rVV10", "program": "our DFT code", "energy_above_hull_meV_per_atom": 54, "magnetic_order": "none"}, "notes_on_the_results": {"notes": ["The remaining notes are on the crystal's structure and ground state.", "The crystal's relaxation moved far from the starting structure."]}, "run_times": {"this_property": ["Our DFT code, r²SCAN+rVV10 single point with Bader charges (14 atoms, 5×5×5 k-mesh): 21 s on 16 vCPUs (Intel Xeon)."]}}